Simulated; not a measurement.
{"material": "I4/mmm TiGa₃(001) on Cmcm Sr₃Sn₂O₇(100)", "family": "metals on semiconductors and insulators", "design": {"substrate": "Sr3Sn2O7", "film": "TiGa3", "fit": 1}, "method": "One abrupt interface between two stoichiometric slabs in vacuum, at 0 K, with the film strained to the substrate. Indices are on the axes of each space group's standard setting. Each crystal was relaxed beforehand in r²SCAN+rVV10 in VASP. The learned potential PET-MAD ranked its faces and endings, and with D3 chose the arrangement, and but for magnetic metals and some other magnets set the film's thinning and inner displacements and each slab's far face, which DFT holds as they are. r²SCAN+rVV10 in our DFT code (PAW, 480 eV, dipole correction) relaxed up to 6 Å on each side of the interface, and the same atoms of each slab alone, for up to three pairs of endings. The values are those of the pair with the highest work of separation less the cost of its two cuts, which is the potential's less what the bare slabs gain in DFT. Band edges are those of the unstrained bulk crystals in HSE06, plus any spin–orbit shift from r²SCAN in VASP, lined up by the atoms' potentials in each slab's middle, and followed to the interface along any field there.", "check_against_measurements": {"summary": "The barriers were compared with published measurements on 249 pairs, whatever face was measured and with a pair's two barriers related by its measured gap, and were 0.45 eV off for electrons and 0.53 for holes (root mean square), with the largest misses on wide gaps. Their differences between two substrates under one metal beat predicting none, though for electrons only narrowly without the gaps of over 5 eV, but those between two metals on one substrate didn't: they were 0.44 eV off against 0.38, though 70% of those measured at 0.2 eV or more had the right sign. The works were compared with those of 62 pairs, mostly from liquid drops on ceramics or glass and then raised by 28% (the median by which the solid metals' calculated surface energies exceed their liquids' measured surface tensions), and were 0.76 J/m² too high on average, most of all on nitrides, SiC and diamond, and their differences were worse than predicting none (1.04 against 0.54 J/m²). The dipole is unchecked. Where two metals' barriers were calculated to differ by 0.65 eV or more, the measured difference was typically a third of that, so a ranking of metals is the calculation's, and may not hold in real contacts. The 25 electron barriers that were calculated at 0.6 eV or less, with 1.5 eV or more for holes, were 0.5 eV too low on average. About a fifth of the library was added after this comparison: most of its magnets, ordered alloys and semimetals, every crystal of over 24 atoms, and those with Pr, Nd or a noble gas. Eleven electron barriers with those metals, seven of them Cr's, were then 0.77 eV off, or 0.43 without Cr on BN, which was 2.2 eV too low. Three more were stopped unfinished.", "properties": {"electron barrier": {"bar": "missed, with an error in a change of substrate of 0.63 eV, against a bar of 0.40 and 1.31 for predicting no change", "least_change_taken_as_resolved": "0.65 eV"}, "hole barrier": {"bar": "missed, with an error in a change of substrate of 0.80 eV, against a bar of 0.40 and 1.71 for predicting no change", "least_change_taken_as_resolved": "0.8 eV"}}, "failed": {"a barrier's change between two metals on one substrate": "an error of 0.44 eV, against a bar of 0.40 and 0.38 for predicting no change", "work of separation": "an error in a change of 1.04 J/m², against a bar of 0.45 and 0.54 for predicting no change"}}, "known_limit": "Against measurements of liquid metals on crystals with a gap, this method's works of separation did worse than predicting no change. They are those of ideal, clean faces, and can be many times the measured ones, above all on diamond, SiC and nitrides. Our DFT code often warns that a k-mesh, which is shifted off Γ, lacks the crystal's symmetry. For 107 bulk crystals with that warning, the HSE06 gaps were within 0.1 eV of VASP's. Its effect on the slabs is untested.", "warnings": ["Nothing tests how far the two crystals would react in time, or whether this interface could be grown. Other faces, endings or oxygen contents can give very different values."], "caution": "Some of these results are doubtful; see the notes after them.", "substrate": {"formula": "Sr3Sn2O7", "space_group": "Cmcm", "lattice_lengths_A": [20.533, 5.791, 5.709], "face": "(100)", "cells_in_the_ending": 1, "outer_planes_before_relaxing": "Sr₂O₂, Sn₂O₂ at 1.9 Å, O₂ at 2.3 Å", "on_the_relaxed_bare_face": "each element's outermost atom lies at a depth of 0.0 Å for O, 0.2 Å for Sr and 2.0 Å for Sn", "hse06_gap_eV": 4.13, "r2scan_rvv10_gap_without_spin_orbit_coupling_eV": 3.16, "spin_orbit_coupling_included": true, "bare_ionisation_energy_eV": 5.35, "bare_electron_affinity_eV": 1.22}, "film": {"formula": "TiGa3", "space_group": "I4/mmm", "lattice_lengths_A": [3.751, 3.751, 8.709], "face": "(001)", "cells_in_the_ending": 1, "outer_planes_before_relaxing": "TiGa, Ga₂ at 2.2 Å", "on_the_relaxed_bare_face": "each element's outermost atom lies at a depth of 0.0 Å for Ga and 0.4 Å for Ti", "note": "The lattice lengths are the unstrained crystal's, and the bare levels the strained film's.", "bare_work_function_eV": 4.45}, "fit": "5 cells of TiGa₃(001) on 2 of Sr₃Sn₂O₇(100), with [2-10] along [01-1], in 66.1 Å² and 156 atoms; the film is strained by −2.4% and −3.7% in the plane and +1.8% along its normal", "values": {"electron_barrier_eV": 0.87, "hole_barrier_eV": 3.26, "work_of_separation_J_per_m2": 0.95, "shortest_distance_across_A": 1.74, "interface_dipole_eV": 2.37}, "standard_errors": {}, "definitions": {"electron_barrier_eV": "The substrate's conduction edge less the Fermi level.", "hole_barrier_eV": "The Fermi level less the substrate's valence edge.", "work_of_separation_J_per_m2": "The energy to part the interface into two relaxed slabs, with the film still strained.", "shortest_distance_across_A": "The shortest distance between an atom of the substrate and one of the film.", "interface_dipole_eV": "How far joining raises the film's levels against the substrate's, from where a common vacuum level puts them."}, "search": ["the learned potential PET-MAD, with D3's dispersion, relaxed 32 placings of 2 pairs of endings, and has a work of separation of 1.23 J/m² for this one", "Sr₃Sn₂O₇ ends, before relaxing and in one cell of its face, in Sr₂O₂, Sn₂O₂ at 1.9 Å, O₂ at 2.3 Å", "TiGa₃ ends, before relaxing and in one cell of its face, in TiGa, Ga₂ at 2.2 Å"], "other_endings": ["in the same DFT with TiGa₃ ending in Ga₂, TiGa at 2.2 Å, which ranks 0.05 J/m² behind: electron barrier 0.20 eV, hole barrier 3.93 eV, dipole +3.17 eV and work of separation 0.91 J/m², with a bare work function of 4.59 eV for TiGa₃ and Ga–O nearest across (its joined cell's furthest atom, of Ga, moved 2.31 Å; less sure, for charge in r²SCAN's own bands, a rearranged joined cell and the start of a reaction or of mixing)"], "bonding": "shortest distance across 1.74 Å (Ti–O, the film's atom first); contacts within 1.17 times their covalent radii and 0.7 Å of both atoms' shortest: Ti–O 3.0 per nm² at 1.74–1.80 Å, Ga–O 1.5 per nm² at 1.95 Å, Ga–Sr 6.0 per nm² at 3.25–3.47 Å, Ti–Sr 4.5 per nm² at 3.53–3.65 Å", "structure": {"cell_A": [[5.709, 5.791, 0.0], [-5.709, 5.791, 0.0], [0.0, 0.0, 46.08]], "symbols": "O O Sr Sr O O Sn Sn O O Sr Sr O O O O Sn Sn O O Sr Sr O O O O Sr Sr O O Sn Sn O O Sr Sr O O O O Sn Sn O O Sr Sr O O O O Sr Sr O O Sn Sn O O Sr Sr O O O O Sn Sn O O Sr Sr O O O O Sr Sr O O Sn Sn O O Sr Sr O O O O Sn Sn O O Sr Sr O O Ga Ga Ti Ga Ga Ga Ti Ga Ga Ga Ti Ga Ga Ga Ti Ga Ga Ga Ti Ga Ga Ga Ti Ga Ga Ga Ti Ga Ga Ga Ti Ga Ga Ga Ti Ga Ga Ga Ti Ga Ga Ga Ti Ga Ga Ga Ti Ga Ga Ga Ti Ga Ga Ga Ti Ga Ga Ga Ti Ga", "substrate_atoms": 96, "positions_from_the_learned_potential_A": [[1.44, 1.78, 6.91], [-1.44, 9.8, 6.91], [1.43, 4.23, 7.13], [-1.44, 7.35, 7.13], [-2.86, 5.78, 8.67], [5.7, 5.8, 8.66], [-4.28, 7.23, 8.91], [4.28, 4.35, 8.91], [-2.85, 8.68, 9.23], [0.01, 2.9, 9.22], [-1.43, 7.26, 10.94], [1.43, 4.32, 10.94], [4.28, 4.74, 10.93], [-4.29, 6.84, 10.93], [2.85, 2.9, 12.65], [0.0, 2.9, 12.65], [4.28, 4.35, 12.95], [-4.28, 7.23, 12.95], [-2.85, 5.79, 13.19], [-0.0, 0.0, 13.19], [-1.43, 7.3, 14.76], [1.43, 4.28, 14.76], [-1.43, 9.82, 14.97], [1.43, 1.76, 14.97], [1.43, 4.65, 17.14], [-1.43, 6.93, 17.14], [-4.28, 7.18, 17.36], [4.28, 4.41, 17.36], [2.85, 2.9, 18.93], [0.0, 2.9, 18.93], [1.43, 4.34, 19.17], [-1.43, 7.24, 19.17], [-2.85, 5.79, 19.47], [-0.0, 0.0, 19.47], [4.22, 4.35, 21.17], [-4.27, 7.23, 21.13], [-1.43, 7.62, 21.21], [1.45, 3.94, 21.21], [2.7, 5.98, 22.98], [-0.17, 5.62, 22.87], [-1.39, 7.24, 23.19], [1.41, 4.33, 23.2], [2.97, 3.04, 23.42], [0.11, 2.7, 23.62], [-1.29, 9.87, 25.14], [-4.06, 7.23, 25.09], [-1.39, 7.07, 25.2], [1.25, 4.72, 25.18], [1.44, 7.57, 6.91], [-1.44, 4.01, 6.91], [1.43, 10.02, 7.13], [-1.44, 1.55, 7.13], [2.85, 5.78, 8.67], [-0.01, 5.8, 8.66], [1.43, 7.23, 8.91], [-1.43, 4.35, 8.91], [2.86, 8.68, 9.23], [0.01, 8.69, 9.22], [-1.43, 1.47, 10.94], [1.43, 10.12, 10.94], [-1.43, 4.74, 10.93], [1.42, 6.84, 10.93], [-2.85, 2.9, 12.65], [-0.0, 8.69, 12.65], [-1.43, 4.35, 12.95], [1.43, 7.23, 12.95], [2.85, 5.79, 13.19], [0.0, 5.79, 13.19], [-1.43, 1.51, 14.76], [1.43, 10.07, 14.76], [-1.43, 4.03, 14.97], [1.43, 7.55, 14.97], [-4.28, 4.65, 17.14], [4.28, 6.93, 17.14], [1.43, 7.18, 17.36], [-1.43, 4.41, 17.36], [-2.85, 2.9, 18.93], [0.0, 8.69, 18.93], [1.43, 10.13, 19.17], [-1.43, 1.45, 19.17], [2.85, 5.79, 19.47], [-0.0, 5.79, 19.47], [-1.45, 4.36, 21.09], [1.36, 7.22, 21.13], [-1.35, 1.84, 21.22], [1.5, 9.77, 21.24], [-3.02, 5.91, 23.08], [-0.17, 11.4, 23.23], [-1.42, 1.45, 23.18], [-4.24, 4.31, 23.24], [-2.7, 3.0, 23.73], [0.21, 8.55, 23.46], [-1.31, 4.57, 25.11], [1.54, 7.16, 25.12], [3.83, 6.3, 25.97], [-4.32, 4.71, 25.65], [-3.65, 6.51, 39.17], [-0.23, 11.15, 39.15], [-4.22, 4.77, 36.85], [0.34, 1.3, 37.01], [-0.23, 11.15, 34.72], [-3.65, 6.51, 34.72], [0.35, 1.29, 32.52], [-4.22, 4.77, 32.53], [-3.66, 6.52, 30.33], [-0.21, 11.15, 30.24], [-0.8, 3.64, 28.33], [0.41, 1.38, 28.07], [-0.23, 5.36, 39.17], [-2.51, 4.2, 39.15], [-0.8, 3.61, 36.85], [-1.94, 5.93, 37.01], [-2.51, 4.2, 34.72], [-0.22, 5.36, 34.72], [-1.95, 5.92, 32.53], [-0.79, 3.61, 32.53], [-0.21, 5.35, 30.34], [-2.52, 4.2, 30.32], [-3.04, 8.28, 28.28], [-2.0, 5.91, 28.05], [0.91, 8.83, 39.17], [-1.37, 7.67, 39.15], [0.34, 7.09, 36.85], [-0.8, 9.4, 37.01], [-1.37, 7.67, 34.72], [0.92, 8.83, 34.72], [-0.79, 9.42, 32.51], [0.34, 7.09, 32.53], [0.92, 8.8, 30.3], [-1.37, 7.65, 30.35], [3.77, 6.05, 27.76], [-0.8, 9.42, 28.2], [-1.37, 1.88, 39.17], [2.05, 6.51, 39.15], [3.77, 5.93, 36.85], [2.63, 8.25, 37.01], [2.06, 6.51, 34.72], [-1.37, 1.88, 34.72], [2.62, 8.25, 32.51], [3.77, 5.94, 32.46], [-1.38, 1.88, 30.3], [2.05, 6.48, 30.25], [-4.27, 4.76, 27.54], [2.55, 8.29, 28.08], [3.2, 4.2, 39.17], [0.91, 3.04, 39.15], [-3.08, 8.25, 36.85], [1.49, 4.77, 37.01], [0.92, 3.04, 34.72], [3.2, 4.2, 34.72], [1.5, 4.78, 32.52], [-3.08, 8.25, 32.53], [3.18, 4.19, 30.28], [0.92, 3.05, 30.33], [0.29, 6.99, 28.26], [1.42, 4.59, 27.16]], "relaxed_positions_A": [[1.44, 1.78, 6.91], [-1.44, 9.8, 6.91], [1.43, 4.23, 7.13], [-1.44, 7.35, 7.13], [-2.86, 5.78, 8.67], [5.7, 5.8, 8.66], [-4.28, 7.23, 8.91], [4.28, 4.35, 8.91], [-2.85, 8.68, 9.23], [0.01, 2.9, 9.22], [-1.43, 7.26, 10.94], [1.43, 4.32, 10.94], [4.28, 4.74, 10.93], [-4.29, 6.84, 10.93], [2.85, 2.9, 12.65], [0.0, 2.9, 12.65], [4.28, 4.35, 12.95], [-4.28, 7.23, 12.95], [-2.85, 5.79, 13.19], [0.0, 0.0, 13.19], [-1.43, 7.3, 14.76], [1.43, 4.28, 14.76], [-1.43, 9.82, 14.97], [1.43, 1.76, 14.97], [1.43, 4.65, 17.14], [-1.43, 6.93, 17.14], [-4.28, 7.18, 17.36], [4.28, 4.41, 17.36], [2.85, 2.9, 18.93], [0.0, 2.9, 18.93], [1.43, 4.34, 19.17], [-1.43, 7.24, 19.17], [-2.85, 5.79, 19.47], [0.0, 0.0, 19.47], [4.16, 4.41, 21.23], [-4.36, 7.27, 21.2], [-1.38, 7.64, 21.19], [1.46, 3.99, 21.16], [2.57, 5.99, 22.97], [-0.26, 5.57, 22.96], [-1.39, 7.28, 23.19], [1.43, 4.35, 23.2], [3.12, 3.17, 23.41], [0.35, 2.68, 23.35], [-1.18, 9.88, 25.19], [-4.04, 7.31, 25.12], [-1.46, 7.11, 25.22], [1.2, 4.61, 25.27], [1.44, 7.57, 6.91], [-1.44, 4.01, 6.91], [1.43, 10.02, 7.13], [-1.44, 1.55, 7.13], [2.85, 5.78, 8.67], [-0.01, 5.8, 8.66], [1.43, 7.23, 8.91], [-1.43, 4.35, 8.91], [2.86, 8.68, 9.23], [0.01, 8.69, 9.22], [-1.43, 1.47, 10.94], [1.43, 10.12, 10.94], [-1.43, 4.74, 10.93], [1.42, 6.84, 10.93], [-2.85, 2.9, 12.65], [0.0, 8.69, 12.65], [-1.43, 4.35, 12.95], [1.43, 7.23, 12.95], [2.85, 5.79, 13.19], [0.0, 5.79, 13.19], [-1.43, 1.51, 14.76], [1.43, 10.07, 14.76], [-1.43, 4.03, 14.97], [1.43, 7.55, 14.97], [-4.28, 4.65, 17.14], [4.28, 6.93, 17.14], [1.43, 7.18, 17.36], [-1.43, 4.41, 17.36], [-2.85, 2.9, 18.93], [0.0, 8.69, 18.93], [1.43, 10.13, 19.17], [-1.43, 1.45, 19.17], [2.85, 5.79, 19.47], [0.0, 5.79, 19.47], [-1.43, 4.29, 21.16], [1.38, 7.21, 21.17], [-1.4, 1.76, 21.26], [1.58, 9.73, 21.16], [-3.1, 6.06, 23.08], [-0.17, 11.23, 23.1], [-1.37, 1.45, 23.37], [-4.24, 4.33, 23.12], [-2.7, 3.24, 23.69], [0.3, 8.45, 23.47], [-1.34, 4.64, 25.14], [1.64, 7.12, 25.12], [3.53, 5.94, 26.37], [-4.44, 4.83, 25.94], [-3.79, 6.49, 39.44], [-0.36, 11.12, 39.42], [-4.36, 4.74, 37.13], [0.21, 1.27, 37.28], [-0.36, 11.12, 34.99], [-3.78, 6.49, 34.99], [0.21, 1.26, 32.76], [-4.36, 4.74, 32.76], [-3.8, 6.5, 30.52], [-0.36, 11.1, 30.54], [-0.86, 3.67, 28.5], [0.19, 1.31, 28.25], [-0.36, 5.33, 39.44], [-2.65, 4.17, 39.42], [-0.93, 3.58, 37.13], [-2.07, 5.9, 37.28], [-2.64, 4.17, 34.99], [-0.36, 5.33, 34.99], [-2.08, 5.89, 32.76], [-0.93, 3.59, 32.76], [-0.35, 5.33, 30.56], [-2.65, 4.19, 30.51], [-3.25, 8.27, 28.5], [-2.1, 5.95, 28.14], [0.78, 8.8, 39.44], [-1.51, 7.64, 39.42], [0.21, 7.06, 37.13], [-0.93, 9.37, 37.28], [-1.5, 7.64, 34.99], [0.78, 8.8, 34.99], [-0.94, 9.39, 32.78], [0.21, 7.06, 32.76], [0.8, 8.77, 30.52], [-1.5, 7.62, 30.55], [3.55, 5.88, 28.1], [-0.91, 9.3, 28.37], [-1.5, 1.85, 39.44], [1.92, 6.48, 39.42], [3.64, 5.9, 37.13], [2.49, 8.22, 37.28], [1.92, 6.49, 34.99], [-1.5, 1.85, 34.99], [2.49, 8.22, 32.76], [3.63, 5.91, 32.75], [-1.52, 1.87, 30.51], [1.92, 6.46, 30.52], [-4.37, 4.77, 27.73], [2.51, 8.27, 28.2], [3.06, 4.17, 39.44], [0.78, 3.01, 39.42], [-3.22, 8.22, 37.13], [1.35, 4.74, 37.28], [0.78, 3.01, 34.99], [3.07, 4.17, 34.99], [1.36, 4.75, 32.79], [-3.22, 8.22, 32.76], [3.04, 4.15, 30.53], [0.77, 3.02, 30.55], [0.22, 6.92, 28.48], [1.32, 4.59, 27.22]], "largest_force_eV_per_A": 0.051}, "notes_on_the_results": {"warnings": ["The joined cell has rearranged, moving an atom of O in Sr₃Sn₂O₇ by 1.7 Å, and another search could end elsewhere.", "The crystals have begun to react or mix, and the values include that. These atoms have lost at least half of their shortest bonds to their own crystal, and are bonded to the other: 2 O of Sr₃Sn₂O₇ (from Sn to Ti) and 1 Ga of TiGa₃ (from Ga to O)."]}, "run_times": ["structure search with the learned potential PET-MAD and D3 (156 atoms): 404 s on 16 vCPUs (Intel Xeon).", "r²SCAN+rVV10 potentials and edges of a bulk crystal in our DFT code (24 atoms): 11 s on 16 vCPUs (AMD EPYC).", "HSE06 band edges of a bulk crystal in our DFT code (24 atoms): 8 s on 60 vCPUs (AMD EPYC).", "r²SCAN+rVV10 relaxation of a slab in our DFT code, 5 runs (60 to 156 atoms): 36 to 1,729 s each on 16 vCPUs (AMD EPYC, Intel Xeon).", "r²SCAN+rVV10 single point of a slab in our DFT code, 5 runs (60 to 156 atoms): 96 to 706 s each on 16 vCPUs (AMD EPYC, Intel Xeon)."]}